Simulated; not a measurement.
{"material": "P-4m2 AlInAs₂(001) [zincblende (100)] on Pnma Li₃PO₄(101)", "family": "junctions of semiconductors and insulators", "design": {"substrate": "Li3PO4", "film": "AlInAs2", "fit": 1}, "method": "One abrupt interface between two stoichiometric slabs in vacuum, at 0 K, with the film strained to the substrate. Indices are on the axes of each space group's standard setting. Each crystal was relaxed beforehand in r²SCAN+rVV10 in VASP. The learned potential PET-MAD ranked its faces and endings, and with D3 chose the arrangement, and but for magnetic metals and some other magnets set the film's thinning and inner displacements and each slab's far face, which DFT holds as they are. r²SCAN+rVV10 in our DFT code (PAW, 480 eV, dipole correction) relaxed up to 6 Å on each side of the interface, and the same atoms of each slab alone, for up to three pairs of endings. The values are those of the pair with the highest work of separation less the cost of its two cuts, which is the potential's less what the bare slabs gain in DFT. Band edges are those of the unstrained bulk crystals in HSE06, plus any spin–orbit shift from r²SCAN in VASP, lined up by the atoms' potentials in each slab's middle, and followed to the interface along any field there.", "check_against_measurements": {"summary": "The valence offsets were compared with published measurements on 103 pairs, whatever face was measured, and the conduction offsets on 40, many of them derived from measured gaps. They were 0.91 and 0.93 eV off (root mean square). Half of the valence offsets were within 0.38 eV, but 19 missed by over 1 eV, and the worst by 3.9 eV. Sorted afterwards, those with a face that is said to be made neutral by a partly filled plane, or with a warning of a field, did no better than predicting no change, and those with a gap of over 6 eV were about 1.2 eV off. The work and the dipole are unchecked. About a fifth of the library was added after this comparison: most of its magnets, ordered alloys and semimetals, every crystal of over 24 atoms, and those with Pr, Nd or a noble gas.", "properties": {"valence offset": {"bar": "missed, with a mean error in a change of 0.92 eV, against a bar of 0.35 and 1.76 for predicting no change", "least_change_taken_as_resolved": "0.95 eV"}, "conduction offset": {"bar": "missed, with a mean error in a change of 0.70 eV, against a bar of 0.35 and 1.42 for predicting no change", "least_change_taken_as_resolved": "0.95 eV"}}}, "warnings": ["Under this face, AlInAs₂'s ordered cell has planes with unlike shares of In and Al, where a random alloy's are alike. So its bare levels and the values belong to this ordering and ending, and needn't be the alloy's.", "Only those faces of Li₃PO₄ that have small cells were tried, so it may have one of lower energy.", "AlInAs₂ is a small ordered cell, which stands for a crystal whose mixed atoms are usually disordered. Its gap and band edges may differ from a random one's by a few tenths of an eV.", "Nothing tests how far the two crystals would react in time, or whether this interface could be grown. Other faces, endings or oxygen contents can give very different values."], "caution": "Some of these results are doubtful; see the notes after them.", "substrate": {"formula": "Li3PO4", "space_group": "Pnma", "lattice_lengths_A": [10.405, 6.064, 4.876], "face": "(101)", "cells_in_the_ending": 1, "outer_planes_before_relaxing": "Li₂, O₂ at 0.3 Å, LiO at 0.8 Å, LiPO₂ at 1.3 Å (the cut goes through a plane of Li₄O₂, and leaves it partly filled, with Li₂)", "on_the_relaxed_bare_face": "each element's outermost atom lies at a depth of 0.0 Å for O, 0.2 Å for Li and 0.8 Å for P", "hse06_gap_eV": 7.96, "r2scan_rvv10_gap_without_spin_orbit_coupling_eV": 6.7, "spin_orbit_coupling_included": false, "bare_ionisation_energy_eV": 7.84, "bare_electron_affinity_eV": -0.12}, "film": {"formula": "AlInAs2", "space_group": "P-4m2", "lattice_lengths_A": [4.14, 4.14, 5.898], "face": "(001)", "cells_in_the_ending": 2, "outer_planes_before_relaxing": "In, As₂ at 1.6 Å, Al₂ at 2.9 Å", "on_the_relaxed_bare_face": "each element's outermost atom lies at a depth of 0.0 Å for In, 0.3 Å for As and 1.7 Å for Al", "note": "The lattice lengths are the unstrained crystal's, and the bare levels the strained film's.", "hse06_gap_eV": 1.4, "r2scan_rvv10_gap_without_spin_orbit_coupling_eV": 1.22, "spin_orbit_coupling_included": true, "bare_ionisation_energy_eV": 4.97, "bare_electron_affinity_eV": 3.57}, "fit": "4 cells of AlInAs₂(001) on 1 of Li₃PO₄(101), with [1-10] along [010], in 69.7 Å² and 192 atoms; the film is strained by +3.6% and −1.9% in the plane and −0.9% along its normal", "values": {"valence_offset_eV": 3.94, "conduction_offset_eV": -2.63, "work_of_separation_J_per_m2": 0.77, "shortest_distance_across_A": 2.2, "interface_dipole_eV": 1.06, "alignment": "straddling (type I), with the lower conduction edge in AlInAs₂ and the higher valence edge in AlInAs₂"}, "standard_errors": {}, "definitions": {"valence_offset_eV": "The film's valence edge less the substrate's.", "conduction_offset_eV": "The film's conduction edge less the substrate's.", "work_of_separation_J_per_m2": "The energy to part the interface into two relaxed slabs, with the film still strained.", "shortest_distance_across_A": "The shortest distance between an atom of the substrate and one of the film.", "interface_dipole_eV": "How far joining raises the film's levels against the substrate's, from where a common vacuum level puts them."}, "search": ["the learned potential PET-MAD, with D3's dispersion, relaxed 32 placings, and has a work of separation of 0.83 J/m² for this one", "Li₃PO₄ ends, before relaxing and in one cell of its face, in Li₂, O₂ at 0.3 Å, LiO at 0.8 Å, LiPO₂ at 1.3 Å (the cut goes through a plane of Li₄O₂, and leaves it partly filled, with Li₂)", "AlInAs₂(001) is made neutral by a partly filled outer plane, and ends, before relaxing and in 2 cells of its face, in In, As₂ at 1.6 Å, Al₂ at 2.9 Å", "AlInAs₂'s indices are on its ordered cell's axes, and its (001) is the (100) face of its parent zincblende"], "other_endings": [], "bonding": "shortest distance across 2.20 Å (In–O, the film's atom first); contacts within 1.17 times their covalent radii and 0.7 Å of both atoms' shortest: In–O 2.9 per nm² at 2.20–2.22 Å, As–Li 5.7 per nm² at 2.56–2.88 Å", "structure": {"cell_A": [[6.064, 0.0, 0.0], [0.0, 11.491, 0.0], [0.0, 0.0, 53.76]], "symbols": "Li Li O O Li O P O Li O Li Li O O P O O P O O Li Li O Li O P O Li O O Li Li Li Li O O Li O P O Li O Li Li O O P O O P O O Li Li O Li O P O Li O O Li Li Li Li O O Li O P O Li O Li Li O O P O O P O O Li Li O Li O P O Li O O Li Li Li Li O O Li O P O Li O Li Li O O P O O P O O Li Li O Li O P O Li O O Li Li In As As Al Al As As In In As As Al Al As As In In As As Al Al As As In In As As Al Al As As In In As As Al Al As As In In As As Al Al As As In In As As Al Al As As In In As As Al Al As As In", "substrate_atoms": 128, "positions_from_the_learned_potential_A": [[1.07, 6.68, 7.16], [0.06, 11.14, 7.39], [5.95, 5.17, 7.03], [3.32, 5.08, 6.92], [1.61, 4.28, 7.17], [1.44, 10.07, 7.55], [4.6, 4.74, 7.68], [4.65, 3.21, 7.96], [4.41, 8.63, 7.91], [4.5, 10.52, 7.95], [5.95, 2.37, 8.85], [3.2, 2.22, 8.5], [0.17, 7.98, 8.27], [2.63, 7.9, 8.18], [1.45, 8.86, 8.45], [1.59, 3.15, 8.69], [4.54, 5.44, 9.08], [4.52, 11.19, 9.32], [5.83, 0.56, 9.38], [3.32, 0.65, 9.52], [6.0, 6.49, 9.53], [3.03, 6.47, 9.42], [1.52, 9.35, 9.93], [1.56, 11.27, 9.81], [1.5, 5.36, 9.96], [1.54, 3.83, 10.09], [4.54, 10.15, 10.45], [4.54, 4.23, 10.51], [0.25, 3.31, 10.78], [2.78, 3.37, 10.89], [6.06, 9.07, 10.98], [3.03, 9.07, 10.99], [6.06, 1.44, 11.26], [3.03, 1.49, 11.26], [5.82, 7.21, 11.32], [3.29, 7.21, 11.3], [1.53, 6.46, 11.66], [1.51, 0.45, 11.77], [4.55, 6.75, 12.07], [4.55, 5.22, 12.23], [4.55, 10.73, 12.33], [4.55, 1.15, 12.35], [0.01, 4.14, 12.69], [3.02, 4.14, 12.69], [0.26, 9.96, 12.7], [2.78, 9.96, 12.7], [1.52, 10.84, 12.85], [1.52, 5.22, 13.14], [4.55, 7.42, 13.47], [4.55, 1.8, 13.75], [5.81, 2.67, 13.9], [3.29, 2.67, 13.9], [6.06, 8.5, 13.92], [3.04, 8.5, 13.92], [1.52, 11.48, 14.25], [1.52, 1.91, 14.28], [1.52, 7.41, 14.37], [1.52, 5.88, 14.53], [4.55, 0.69, 14.83], [4.55, 6.21, 14.95], [0.26, 5.43, 15.3], [2.78, 5.43, 15.3], [0.01, 11.14, 15.37], [3.02, 11.14, 15.37], [6.06, 3.56, 15.65], [3.04, 3.56, 15.65], [5.81, 9.27, 15.72], [3.29, 9.27, 15.72], [1.52, 8.49, 16.07], [1.52, 2.52, 16.19], [4.55, 8.82, 16.49], [4.55, 7.29, 16.65], [4.55, 1.31, 16.74], [4.55, 3.22, 16.77], [0.01, 6.21, 17.1], [3.02, 6.21, 17.1], [0.26, 0.54, 17.12], [2.78, 0.54, 17.12], [1.52, 1.42, 17.27], [1.52, 7.28, 17.55], [4.55, 9.49, 17.88], [4.55, 3.86, 18.17], [5.81, 4.74, 18.32], [3.29, 4.74, 18.32], [6.06, 10.57, 18.34], [3.04, 10.57, 18.34], [1.52, 2.06, 18.67], [1.52, 3.98, 18.69], [1.52, 9.49, 18.77], [1.51, 7.96, 18.93], [4.54, 2.77, 19.26], [4.53, 8.26, 19.31], [0.23, 7.5, 19.68], [2.77, 7.49, 19.71], [0.01, 1.75, 19.77], [3.01, 1.75, 19.8], [6.03, 5.64, 20.06], [3.05, 5.63, 20.03], [5.81, 11.38, 20.1], [3.3, 11.38, 20.08], [1.52, 10.63, 20.42], [1.52, 4.68, 20.8], [4.54, 10.95, 20.86], [4.53, 9.42, 21.11], [4.55, 3.38, 21.18], [4.51, 5.27, 21.17], [6.05, 8.28, 21.43], [3.02, 8.28, 21.45], [0.26, 2.64, 21.59], [2.78, 2.64, 21.63], [1.51, 3.5, 21.8], [1.49, 9.28, 21.71], [4.55, 0.14, 22.25], [4.6, 5.98, 22.54], [5.88, 6.8, 22.59], [3.33, 6.84, 22.73], [0.08, 1.04, 22.59], [3.06, 1.12, 22.8], [1.51, 4.11, 23.24], [1.54, 6.03, 22.59], [1.6, 0.04, 22.75], [1.55, 10.03, 23.06], [4.62, 4.91, 23.66], [4.51, 9.93, 23.24], [0.23, 9.71, 23.81], [2.76, 9.54, 23.83], [3.07, 4.14, 24.36], [3.04, 7.77, 24.44], [3.16, 7.21, 46.84], [1.39, 3.19, 46.65], [4.94, 5.5, 46.65], [0.13, 7.21, 45.24], [3.17, 4.34, 45.22], [1.66, 5.79, 43.87], [4.68, 2.89, 43.87], [3.16, 7.22, 42.29], [0.13, 4.34, 42.29], [1.65, 2.91, 40.7], [4.68, 5.78, 40.7], [0.13, 7.22, 39.36], [3.16, 4.34, 39.36], [1.65, 5.78, 38.03], [4.68, 2.91, 38.03], [3.16, 7.22, 36.44], [0.13, 4.34, 36.44], [1.65, 2.91, 34.85], [4.68, 5.78, 34.85], [0.13, 7.22, 33.51], [3.16, 4.34, 33.51], [1.65, 5.78, 32.18], [4.68, 2.91, 32.18], [3.16, 7.22, 30.59], [0.13, 4.34, 30.59], [1.66, 2.96, 28.99], [4.66, 5.71, 29.0], [0.13, 7.15, 27.72], [3.18, 4.32, 27.56], [1.81, 6.01, 26.18], [4.51, 2.63, 26.15], [0.05, 4.41, 25.2], [3.16, 1.46, 46.84], [1.39, 8.94, 46.65], [4.94, 11.24, 46.65], [0.13, 1.47, 45.24], [3.17, 10.08, 45.22], [1.66, 0.05, 43.87], [4.68, 8.64, 43.87], [3.16, 1.47, 42.29], [0.13, 10.09, 42.29], [1.65, 8.65, 40.7], [4.68, 0.03, 40.7], [0.13, 1.47, 39.36], [3.16, 10.09, 39.36], [1.65, 0.03, 38.03], [4.68, 8.65, 38.03], [3.16, 1.47, 36.44], [0.13, 10.09, 36.44], [1.65, 8.65, 34.85], [4.68, 0.03, 34.85], [0.13, 1.47, 33.51], [3.16, 10.09, 33.51], [1.65, 0.03, 32.18], [4.68, 8.65, 32.18], [3.16, 1.47, 30.59], [0.13, 10.09, 30.59], [1.63, 8.64, 29.03], [4.72, 0.07, 29.03], [0.15, 1.52, 27.65], [3.15, 10.14, 27.74], [1.92, 0.34, 26.35], [4.47, 8.42, 26.48], [0.2, 10.07, 25.96]], "relaxed_positions_A": [[1.07, 6.68, 7.16], [0.06, 11.14, 7.39], [5.95, 5.17, 7.03], [3.32, 5.08, 6.92], [1.61, 4.28, 7.17], [1.44, 10.07, 7.55], [4.6, 4.74, 7.68], [4.65, 3.21, 7.96], [4.41, 8.63, 7.91], [4.5, 10.52, 7.95], [5.95, 2.37, 8.85], [3.2, 2.22, 8.5], [0.17, 7.98, 8.27], [2.63, 7.9, 8.18], [1.45, 8.86, 8.45], [1.59, 3.15, 8.69], [4.54, 5.44, 9.08], [4.52, 11.19, 9.32], [5.83, 0.56, 9.38], [3.32, 0.65, 9.52], [6.0, 6.49, 9.53], [3.03, 6.47, 9.42], [1.52, 9.35, 9.93], [1.56, 11.27, 9.81], [1.5, 5.36, 9.96], [1.54, 3.83, 10.09], [4.54, 10.15, 10.45], [4.54, 4.23, 10.51], [0.25, 3.31, 10.78], [2.78, 3.37, 10.89], [6.06, 9.07, 10.98], [3.03, 9.07, 10.99], [6.06, 1.44, 11.26], [3.03, 1.49, 11.26], [5.82, 7.21, 11.32], [3.29, 7.21, 11.3], [1.53, 6.46, 11.66], [1.51, 0.45, 11.77], [4.55, 6.75, 12.07], [4.55, 5.22, 12.23], [4.55, 10.73, 12.33], [4.55, 1.15, 12.35], [0.01, 4.14, 12.69], [3.02, 4.14, 12.69], [0.26, 9.96, 12.7], [2.78, 9.96, 12.7], [1.52, 10.84, 12.85], [1.52, 5.22, 13.14], [4.55, 7.42, 13.47], [4.55, 1.8, 13.75], [5.81, 2.67, 13.9], [3.29, 2.67, 13.9], [6.06, 8.5, 13.92], [3.04, 8.5, 13.92], [1.52, 11.48, 14.25], [1.52, 1.91, 14.28], [1.52, 7.41, 14.37], [1.52, 5.88, 14.53], [4.55, 0.69, 14.83], [4.55, 6.21, 14.95], [0.26, 5.43, 15.3], [2.78, 5.43, 15.3], [0.01, 11.14, 15.37], [3.02, 11.14, 15.37], [6.06, 3.56, 15.65], [3.04, 3.56, 15.65], [5.81, 9.27, 15.72], [3.29, 9.27, 15.72], [1.52, 8.49, 16.07], [1.52, 2.52, 16.19], [4.55, 8.82, 16.49], [4.55, 7.29, 16.65], [4.55, 1.31, 16.74], [4.55, 3.22, 16.77], [0.01, 6.21, 17.1], [3.02, 6.21, 17.1], [0.26, 0.54, 17.12], [2.78, 0.54, 17.12], [1.52, 1.42, 17.27], [1.52, 7.28, 17.55], [4.55, 9.49, 17.88], [4.55, 3.86, 18.17], [5.81, 4.74, 18.32], [3.29, 4.74, 18.32], [6.06, 10.57, 18.34], [3.04, 10.57, 18.34], [1.52, 2.06, 18.67], [1.52, 3.98, 18.69], [1.52, 9.49, 18.76], [1.51, 7.96, 18.94], [4.55, 2.77, 19.26], [4.53, 8.28, 19.35], [0.23, 7.51, 19.68], [2.77, 7.49, 19.71], [0.02, 1.75, 19.8], [3.01, 1.75, 19.82], [6.03, 5.64, 20.09], [3.04, 5.63, 20.06], [5.81, 11.37, 20.09], [3.3, 11.38, 20.07], [1.52, 10.65, 20.45], [1.52, 4.65, 20.76], [4.54, 10.95, 20.87], [4.53, 9.42, 21.1], [4.55, 3.37, 21.22], [4.51, 5.26, 21.18], [6.04, 8.27, 21.46], [3.03, 8.27, 21.47], [0.26, 2.63, 21.6], [2.79, 2.63, 21.62], [1.52, 3.49, 21.8], [1.49, 9.27, 21.71], [4.55, 0.14, 22.26], [4.6, 5.97, 22.56], [5.88, 6.79, 22.6], [3.33, 6.84, 22.74], [0.07, 1.06, 22.65], [3.05, 1.11, 22.8], [1.54, 4.11, 23.23], [1.54, 6.03, 22.73], [1.59, 0.03, 22.72], [1.54, 10.02, 23.05], [4.62, 4.89, 23.67], [4.5, 9.97, 23.31], [0.22, 9.7, 23.81], [2.76, 9.53, 23.83], [3.06, 4.14, 24.39], [3.05, 7.77, 24.45], [3.16, 7.21, 46.87], [1.4, 3.19, 46.68], [4.94, 5.5, 46.68], [0.14, 7.21, 45.28], [3.17, 4.34, 45.25], [1.66, 5.79, 43.9], [4.68, 2.89, 43.9], [3.17, 7.22, 42.32], [0.14, 4.34, 42.32], [1.65, 2.91, 40.73], [4.68, 5.78, 40.73], [0.14, 7.22, 39.39], [3.17, 4.34, 39.39], [1.65, 5.78, 38.06], [4.68, 2.91, 38.06], [3.17, 7.22, 36.47], [0.14, 4.34, 36.47], [1.65, 2.91, 34.88], [4.68, 5.78, 34.88], [0.14, 7.22, 33.55], [3.17, 4.34, 33.55], [1.65, 5.78, 32.21], [4.68, 2.91, 32.21], [3.17, 7.22, 30.62], [0.14, 4.34, 30.62], [1.67, 2.96, 29.03], [4.66, 5.71, 29.03], [0.13, 7.15, 27.74], [3.18, 4.31, 27.6], [1.81, 6.0, 26.19], [4.52, 2.62, 26.18], [0.03, 4.4, 25.25], [3.16, 1.46, 46.87], [1.4, 8.93, 46.68], [4.94, 11.24, 46.68], [0.14, 1.47, 45.28], [3.17, 10.08, 45.25], [1.66, 0.05, 43.9], [4.68, 8.63, 43.9], [3.17, 1.47, 42.32], [0.14, 10.09, 42.32], [1.65, 8.65, 40.73], [4.68, 0.03, 40.73], [0.14, 1.47, 39.39], [3.17, 10.09, 39.39], [1.65, 0.03, 38.06], [4.68, 8.65, 38.06], [3.17, 1.47, 36.47], [0.14, 10.09, 36.47], [1.65, 8.65, 34.88], [4.68, 0.03, 34.88], [0.14, 1.47, 33.55], [3.17, 10.09, 33.55], [1.65, 0.03, 32.21], [4.68, 8.65, 32.21], [3.17, 1.47, 30.62], [0.14, 10.09, 30.62], [1.63, 8.64, 29.05], [4.72, 0.07, 29.06], [0.18, 1.5, 27.7], [3.16, 10.13, 27.77], [1.92, 0.33, 26.35], [4.46, 8.41, 26.49], [0.21, 10.05, 25.98]], "largest_force_eV_per_A": 0.053}, "notes_on_the_results": {"warnings": ["Li₃PO₄'s bare levels, and so the dipole, are those of its partly filled plane, and may be far from a real surface's. So may the line-up, where the crystals hardly bond.", "AlInAs₂'s bare levels, and so the dipole, are those of its partly filled plane, and may be far from a real surface's. So may the line-up, where the crystals hardly bond.", "The joined cell has rearranged, moving an atom of In in AlInAs₂ by 1.2 Å, and another search could end elsewhere.", "Alone, the slab of Li₃PO₄ has rearranged, moving an atom of Li by 1.2 Å. Its bare levels are that slab's, and the work is measured against it.", "Alone, the slab of AlInAs₂ has rearranged, moving an atom of In by 1.2 Å. Its bare levels are that slab's, and the work is measured against it."]}, "run_times": ["structure search with the learned potential PET-MAD and D3 (192 atoms): 797 s on 16 vCPUs (Intel Xeon).", "r²SCAN+rVV10 potentials and edges of a bulk crystal in our DFT code, 2 runs (4 to 32 atoms): 4 to 7 s each on 16 vCPUs (AMD EPYC).", "HSE06 band edges of a bulk crystal in our DFT code (32 atoms): 6 s on 60 vCPUs (AMD EPYC).", "HSE06 band edges of a bulk crystal in our DFT code (4 atoms): 7 s on 16 vCPUs (AMD EPYC).", "r²SCAN+rVV10 relaxation of a slab in our DFT code, 3 runs (64 to 192 atoms): 57 to 450 s each on 16 vCPUs (AMD EPYC).", "r²SCAN+rVV10 single point of a slab in our DFT code, 3 runs (64 to 192 atoms): 47 to 484 s each on 16 vCPUs (AMD EPYC, Intel Xeon)."]}